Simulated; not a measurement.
{"formula": "Mg4Pt15Al", "space_group": "P4/mmm", "property": "orbital make-up of the electronic states", "method": {"name": "r²SCAN, with Löwdin's projections of the states", "program": "our DFT code", "known_error": "In our tests on 61 crystals, our DFT code and VASP agreed within 0.05 eV on a centre and 1 point on a share nine times in ten, but another choice of orbitals often changes a share by 10 to 60% of itself, and typically moves a centre by 0.1 eV, or by 0.3 for an early metal's d and 0.7 for a metal's p."}, "notes": ["Our DFT code projects the states on free atoms' orbitals, made orthogonal by Löwdin's method, and our own script averages over energy, so counts and shares are approximate.", "A shell's centre is the mean energy of the middle 80% of its filled states, over all its element's atoms, and its marks are the means around their 10% and 90% points. Its count includes its share of the bonds, so a formally empty shell has one too.", "Energies are from the Fermi level, and states are counted down to −12 eV, or −17 for Al 3p. A shell may have gaps between its marks, so its centre is a mean and needn't be a level. Weight in a distant band can pull a mark far out, and the centre too.", "Densities of states are of both spins, and are converged to about 5%, except beside narrow peaks and in dips. Those at the Fermi level are averaged over about 0.1 eV, so beside a steep edge they take in its tail.", "The rest of the states lies in shells that aren't named, such as most elements' outer s, or in no orbital, as between the atoms. Most metals' empty p shells aren't projected on, so their neighbours' counts and shares take in part of that weight.", "These states are calculated without spin–orbit coupling, which would split Pt 5d."], "structure": {"cell": {"a": 3.921, "c": 19.593}, "sites": [["Mg", "2g", 0, 0, 0.1988], ["Mg", "2g", 0, 0, 0.3994], ["Pt", "1c", 0.5, 0.5, 0], ["Pt", "2e", 0, 0.5, 0.5], ["Pt", "2h", 0.5, 0.5, 0.1984], ["Pt", "2h", 0.5, 0.5, 0.3996], ["Pt", "4i", 0, 0.5, 0.0973], ["Pt", "4i", 0, 0.5, 0.2992], ["Al", "1a", 0, 0, 0]], "relaxed_in": "r²SCAN", "starting_structure": "a guess, made by putting other elements into another crystal's structure, and relaxing or resizing it with learned potentials"}, "values": {"filled_shells": {"Pt 5d": {"electrons_per_atom": 9.0, "centre_eV": -3.38, "lower_mark_eV": -5.8, "upper_mark_eV": -1.1}, "Al 3p": {"electrons_per_atom": 2.1, "centre_eV": -5.02, "lower_mark_eV": -7.9, "upper_mark_eV": -1.4}}, "states_at_the_fermi_level_per_eV_per_atom": 0.87, "mean_states_per_eV_per_atom_in_ranges_from_the_fermi_level": {"−1.5 to 0 eV": 0.82, "−0.3 to 0 eV": 0.77, "0 to 0.3 eV": 0.77, "0 to 1.5 eV": 0.33}, "shares_at_the_fermi_level_percent": {"Pt 5d": 76, "Al 3p": 1, "the rest": 23}, "states_at_the_fermi_level_per_eV_per_atom_of_its_element": {"Pt 5d": 0.88, "Al 3p": 0.13}}, "ground_state": {"method": "r²SCAN", "program": "our DFT code", "energy_above_hull_meV_per_atom": 4, "magnetic_order": "none"}, "notes_on_the_results": {"notes": ["Within 1.5 eV of the Fermi level the density of states, per eV and atom and averaged over about 0.1 eV, is highest (1.64) at the lower end of that range. Within 1.5 eV of the Fermi level it is lowest (0.088) at the upper end of that range."]}, "run_times": {"this_property": ["Our DFT code, r²SCAN single point with density of states (20 atoms, 243 k-points, 1,156-point k-mesh for the density of states): 82 s on 16 vCPUs (Intel Xeon)."]}}